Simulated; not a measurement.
{"material": "P-31m SrSb₂O₆(10-12) on Cmc2₁ SrBi₂Ta₂O₉(100)", "family": "junctions of semiconductors and insulators", "design": {"substrate": "SrBi2Ta2O9", "film": "SrSb2O6", "fit": 1}, "method": "One abrupt interface between two stoichiometric slabs in vacuum, at 0 K, with the film strained to the substrate. Indices are on the axes of each space group's standard setting. Each crystal was relaxed beforehand in r²SCAN+rVV10 in VASP. The learned potential PET-MAD ranked its faces and endings, and with D3 chose the arrangement, and but for magnetic metals and some other magnets set the film's thinning and inner displacements and each slab's far face, which DFT holds as they are. r²SCAN+rVV10 in our DFT code (PAW, 480 eV, dipole correction) relaxed up to 6 Å on each side of the interface, and the same atoms of each slab alone, for up to three pairs of endings. The values are those of the pair with the highest work of separation less the cost of its two cuts, which is the potential's less what the bare slabs gain in DFT. Band edges are those of the unstrained bulk crystals in HSE06, plus any spin–orbit shift from r²SCAN in VASP, lined up by the atoms' potentials in each slab's middle, and followed to the interface along any field there.", "check_against_measurements": {"summary": "The valence offsets were compared with published measurements on 103 pairs, whatever face was measured, and the conduction offsets on 40, many of them derived from measured gaps. They were 0.91 and 0.93 eV off (root mean square). Half of the valence offsets were within 0.38 eV, but 19 missed by over 1 eV, and the worst by 3.9 eV. Sorted afterwards, those with a face that is said to be made neutral by a partly filled plane, or with a warning of a field, did no better than predicting no change, and those with a gap of over 6 eV were about 1.2 eV off. The work and the dipole are unchecked. About a fifth of the library was added after this comparison: most of its magnets, ordered alloys and semimetals, every crystal of over 24 atoms, and those with Pr, Nd or a noble gas.", "properties": {"valence offset": {"bar": "missed, with a mean error in a change of 0.92 eV, against a bar of 0.35 and 1.76 for predicting no change", "least_change_taken_as_resolved": "0.95 eV"}, "conduction offset": {"bar": "missed, with a mean error in a change of 0.70 eV, against a bar of 0.35 and 1.42 for predicting no change", "least_change_taken_as_resolved": "0.95 eV"}}}, "known_limit": "Our DFT code often warns that a k-mesh, which is shifted off Γ, lacks the crystal's symmetry. For 107 bulk crystals with that warning, the HSE06 gaps were within 0.1 eV of VASP's. Its effect on the slabs is untested.", "warnings": ["Only those faces of SrBi₂Ta₂O₉ that have small cells were tried, so it may have one of lower energy.", "Nothing tests how far the two crystals would react in time, or whether this interface could be grown. Other faces, endings or oxygen contents can give very different values."], "caution": "Some of these results are doubtful; see the notes after them.", "substrate": {"formula": "SrBi2Ta2O9", "space_group": "Cmc2_1", "lattice_lengths_A": [24.755, 5.533, 5.518], "face": "(100)", "cells_in_the_ending": 1, "outer_planes_before_relaxing": "O₂, Bi₂ at 1.3 Å, O₂ at 2.3 Å (the cut goes through a plane of O₄, and leaves it partly filled, with O₂)", "on_the_relaxed_bare_face": "each element's outermost atom lies at a depth of 0.0 Å for Bi, 0.6 Å for O, 4.9 Å for Ta and 7.1 Å for Sr", "hse06_gap_eV": 3.74, "r2scan_rvv10_gap_without_spin_orbit_coupling_eV": 2.9, "spin_orbit_coupling_included": true, "bare_ionisation_energy_eV": 5.97, "bare_electron_affinity_eV": 2.24}, "film": {"formula": "SrSb2O6", "space_group": "P-31m", "lattice_lengths_A": [5.286, 5.286, 5.347], "face": "(10-12)", "cells_in_the_ending": 1, "outer_planes_before_relaxing": "SbO, O at 0.5 Å, SrO₂ at 1.0 Å, SbO at 1.6 Å", "on_the_relaxed_bare_face": "each element's outermost atom lies at a depth of 0.0 Å for O, 0.7 Å for Sb and 1.1 Å for Sr", "note": "The lattice lengths are the unstrained crystal's, and the bare levels the strained film's.", "hse06_gap_eV": 4.86, "r2scan_rvv10_gap_without_spin_orbit_coupling_eV": 3.7, "spin_orbit_coupling_included": true, "bare_ionisation_energy_eV": 8.83, "bare_electron_affinity_eV": 3.97}, "fit": "1 cell of SrSb₂O₆(10-12) on 2 of SrBi₂Ta₂O₉(100), with [1-210] along [001], in 61.1 Å² and 184 atoms; the film is strained by +4.4% and +4.4% in the plane and −3.7% along its normal", "values": {"valence_offset_eV": -0.73, "conduction_offset_eV": 0.39, "work_of_separation_J_per_m2": 1.34, "shortest_distance_across_A": 2.01, "interface_dipole_eV": 2.13, "alignment": "straddling (type I), with the lower conduction edge in SrBi₂Ta₂O₉ and the higher valence edge in SrBi₂Ta₂O₉"}, "standard_errors": {}, "definitions": {"valence_offset_eV": "The film's valence edge less the substrate's.", "conduction_offset_eV": "The film's conduction edge less the substrate's.", "work_of_separation_J_per_m2": "The energy to part the interface into two relaxed slabs, with the film still strained.", "shortest_distance_across_A": "The shortest distance between an atom of the substrate and one of the film.", "interface_dipole_eV": "How far joining raises the film's levels against the substrate's, from where a common vacuum level puts them."}, "search": ["the learned potential PET-MAD, with D3's dispersion, relaxed 32 placings, and has a work of separation of 1.37 J/m² for this one", "SrBi₂Ta₂O₉ ends, before relaxing and in one cell of its face, in O₂, Bi₂ at 1.3 Å, O₂ at 2.3 Å (the cut goes through a plane of O₄, and leaves it partly filled, with O₂)", "SrSb₂O₆ ends, before relaxing and in one cell of its face, in SbO, O at 0.5 Å, SrO₂ at 1.0 Å, SbO at 1.6 Å"], "other_endings": [], "bonding": "shortest distance across 2.01 Å (Sb–O, the film's atom first); contacts within 1.17 times their covalent radii and 0.7 Å of both atoms' shortest: Sb–O 3.3 per nm² at 2.01–2.04 Å, O–Bi 3.3 per nm² at 2.15–2.24 Å, Sr–O 3.3 per nm² at 2.45–2.63 Å", "structure": {"cell_A": [[5.518, 0.0, 0.0], [0.0, 11.066, 0.0], [0.0, 0.0, 57.6]], "symbols": "O O Bi Bi O O Ta Ta O O O O Sr Sr O O O O O O Ta Ta O O Bi Bi O O O O Bi Bi O O Ta Ta O O O O Sr Sr O O O O Ta Ta O O O O Bi Bi O O O O Bi Bi O O Ta Ta O O O O Sr Sr O O O O O O Ta Ta O O Bi Bi O O O O Bi Bi O O Ta Ta O O O O Sr Sr O O O O Ta Ta O O O O Bi Bi O O O Sb O O Sr O O Sb O O Sb O O Sr O O Sb O O Sb O O Sr O O Sb O O Sb O O Sr O O Sb O O Sb O O Sr O O Sb O O Sb O O Sr O O Sb O O Sb O O Sr O O Sb O O Sb O O Sr O O Sb O", "substrate_atoms": 112, "positions_from_the_learned_potential_A": [[1.39, 0.34, 7.05], [4.15, 5.21, 7.05], [5.3, 0.95, 8.16], [2.54, 4.6, 8.15], [2.87, 0.78, 9.46], [0.11, 4.76, 9.47], [2.83, 1.35, 11.27], [0.07, 4.18, 11.26], [4.29, 2.71, 11.2], [1.53, 2.82, 11.21], [1.44, 0.04, 11.72], [4.2, 5.49, 11.73], [2.79, 4.14, 13.34], [0.03, 1.39, 13.34], [0.13, 3.92, 13.34], [2.89, 1.61, 13.34], [4.17, 5.45, 15.06], [1.41, 0.08, 15.06], [1.6, 2.88, 15.44], [4.36, 2.65, 15.44], [0.07, 4.16, 15.44], [2.83, 1.37, 15.44], [0.15, 4.5, 17.29], [2.91, 1.03, 17.29], [2.55, 4.32, 18.29], [5.3, 1.22, 18.29], [1.3, 2.82, 19.5], [4.06, 2.71, 19.5], [4.06, 5.48, 19.56], [1.3, 0.05, 19.56], [5.3, 3.98, 20.78], [2.55, 1.55, 20.78], [2.91, 3.8, 21.77], [0.15, 1.73, 21.77], [2.83, 4.14, 23.62], [0.07, 1.39, 23.62], [4.36, 5.42, 23.62], [1.6, 0.12, 23.62], [1.41, 2.85, 24.01], [4.17, 2.68, 24.01], [2.79, 1.37, 25.72], [0.03, 4.16, 25.72], [0.13, 1.16, 25.72], [2.89, 4.38, 25.72], [4.21, 2.74, 27.35], [1.43, 2.79, 27.33], [0.07, 1.39, 27.8], [2.81, 4.12, 27.76], [1.51, 0.06, 27.87], [4.27, 5.46, 27.85], [0.06, 1.99, 29.65], [2.8, 3.55, 29.6], [2.43, 2.1, 31.2], [5.2, 3.96, 30.46], [3.95, 3.28, 31.99], [1.1, 3.45, 31.97], [1.39, 5.88, 7.05], [4.15, 10.75, 7.05], [5.3, 6.48, 8.16], [2.54, 10.13, 8.15], [2.87, 6.31, 9.46], [0.11, 10.29, 9.47], [2.83, 6.89, 11.27], [0.07, 9.71, 11.26], [4.29, 8.24, 11.2], [1.53, 8.35, 11.21], [1.44, 5.57, 11.72], [4.2, 11.02, 11.73], [2.79, 9.67, 13.34], [0.03, 6.92, 13.34], [0.13, 9.46, 13.34], [2.89, 7.14, 13.34], [4.17, 10.98, 15.06], [1.41, 5.62, 15.06], [1.6, 8.42, 15.44], [4.36, 8.18, 15.44], [0.07, 9.69, 15.44], [2.83, 6.91, 15.44], [0.15, 10.03, 17.29], [2.91, 6.57, 17.29], [2.55, 9.85, 18.29], [5.3, 6.75, 18.29], [1.3, 8.35, 19.5], [4.06, 8.25, 19.5], [4.06, 11.01, 19.56], [1.3, 5.59, 19.56], [5.3, 9.52, 20.78], [2.55, 7.08, 20.78], [2.91, 9.33, 21.77], [0.15, 7.27, 21.77], [2.83, 9.67, 23.62], [0.07, 6.93, 23.62], [4.36, 10.95, 23.62], [1.6, 5.65, 23.62], [1.41, 8.38, 24.01], [4.17, 8.22, 24.01], [2.79, 6.91, 25.72], [0.03, 9.69, 25.72], [0.13, 6.69, 25.72], [2.89, 9.91, 25.72], [4.21, 8.26, 27.41], [1.46, 8.34, 27.39], [0.08, 6.93, 27.82], [2.82, 9.66, 27.87], [1.5, 5.53, 27.8], [4.29, 11.04, 27.79], [0.21, 7.32, 29.62], [3.0, 9.37, 29.67], [2.04, 6.41, 32.27], [5.03, 9.07, 30.72], [4.01, 7.47, 31.66], [0.95, 8.22, 32.35], [2.42, 4.11, 50.55], [2.22, 5.93, 49.85], [1.33, 7.48, 50.38], [0.24, 2.36, 49.78], [1.76, 9.69, 49.39], [3.9, 6.53, 49.37], [2.96, 1.33, 49.22], [1.9, 3.03, 48.92], [1.33, 4.97, 48.39], [5.37, 10.88, 48.43], [4.69, 1.74, 48.24], [3.61, 3.4, 47.85], [3.15, 9.37, 47.48], [4.7, 5.72, 47.32], [0.86, 2.41, 47.3], [0.45, 8.48, 47.04], [4.84, 10.13, 46.65], [4.11, 0.91, 46.49], [2.76, 6.91, 46.09], [2.09, 8.81, 45.88], [1.03, 10.51, 45.6], [0.41, 5.33, 45.25], [2.1, 1.92, 45.14], [3.79, 9.56, 45.04], [3.15, 4.35, 44.7], [2.11, 6.07, 44.4], [1.44, 7.97, 44.19], [5.51, 2.79, 43.88], [4.85, 4.7, 43.66], [3.81, 6.42, 43.35], [3.17, 1.21, 43.02], [4.86, 8.86, 42.92], [1.03, 5.44, 42.82], [0.39, 0.22, 42.48], [4.87, 1.94, 42.18], [4.2, 3.85, 41.97], [2.75, 9.73, 41.65], [2.09, 0.58, 41.44], [1.05, 2.29, 41.13], [0.41, 8.15, 40.8], [2.1, 4.73, 40.69], [3.79, 1.31, 40.59], [3.15, 7.16, 40.25], [2.11, 8.88, 39.95], [1.44, 10.79, 39.74], [5.51, 5.61, 39.43], [4.85, 7.52, 39.21], [3.81, 9.23, 38.91], [3.17, 4.02, 38.57], [4.86, 0.61, 38.47], [1.03, 8.25, 38.36], [0.4, 3.06, 38.0], [4.88, 4.78, 37.72], [4.2, 6.68, 37.51], [2.8, 1.56, 37.16], [2.12, 3.45, 36.99], [1.06, 5.15, 36.67], [0.48, 0.05, 36.32], [2.15, 7.66, 36.25], [3.81, 4.2, 36.13], [3.24, 10.14, 35.75], [2.18, 0.75, 35.43], [1.56, 2.67, 35.24], [5.51, 8.59, 35.1], [4.94, 10.54, 34.71], [3.88, 1.17, 34.41], [3.12, 6.93, 34.07], [5.1, 3.53, 34.14], [1.08, 0.23, 33.85], [0.27, 5.98, 33.6], [4.85, 7.68, 33.48], [4.31, 9.62, 33.07]], "relaxed_positions_A": [[1.39, 0.34, 7.05], [4.15, 5.21, 7.05], [5.3, 0.95, 8.16], [2.54, 4.6, 8.15], [2.87, 0.78, 9.46], [0.11, 4.76, 9.47], [2.83, 1.35, 11.27], [0.07, 4.18, 11.26], [4.29, 2.71, 11.2], [1.53, 2.82, 11.21], [1.44, 0.04, 11.72], [4.2, 5.49, 11.73], [2.79, 4.14, 13.34], [0.03, 1.39, 13.34], [0.13, 3.92, 13.34], [2.89, 1.61, 13.34], [4.17, 5.45, 15.06], [1.41, 0.08, 15.06], [1.6, 2.88, 15.44], [4.36, 2.65, 15.44], [0.07, 4.16, 15.44], [2.83, 1.37, 15.44], [0.15, 4.5, 17.29], [2.91, 1.03, 17.29], [2.55, 4.32, 18.29], [5.3, 1.22, 18.29], [1.3, 2.82, 19.5], [4.06, 2.71, 19.5], [4.06, 5.48, 19.56], [1.3, 0.05, 19.56], [5.3, 3.98, 20.78], [2.55, 1.55, 20.78], [2.91, 3.8, 21.77], [0.15, 1.73, 21.77], [2.83, 4.14, 23.62], [0.07, 1.39, 23.62], [4.36, 5.42, 23.62], [1.6, 0.12, 23.62], [1.41, 2.85, 24.01], [4.17, 2.68, 24.01], [2.79, 1.37, 25.72], [0.03, 4.16, 25.72], [0.13, 1.16, 25.72], [2.89, 4.38, 25.72], [4.21, 2.73, 27.36], [1.43, 2.8, 27.34], [0.07, 1.39, 27.8], [2.81, 4.12, 27.75], [1.52, 0.07, 27.87], [4.28, 5.45, 27.85], [0.07, 2.01, 29.65], [2.83, 3.56, 29.6], [2.4, 2.12, 31.2], [5.16, 3.97, 30.46], [3.93, 3.28, 32.01], [1.09, 3.48, 31.98], [1.39, 5.88, 7.05], [4.15, 10.75, 7.05], [5.3, 6.48, 8.16], [2.54, 10.13, 8.15], [2.87, 6.31, 9.46], [0.11, 10.29, 9.47], [2.83, 6.89, 11.27], [0.07, 9.71, 11.26], [4.29, 8.24, 11.2], [1.53, 8.35, 11.21], [1.44, 5.57, 11.72], [4.2, 11.02, 11.73], [2.79, 9.67, 13.34], [0.03, 6.92, 13.34], [0.13, 9.46, 13.34], [2.89, 7.14, 13.34], [4.17, 10.98, 15.06], [1.41, 5.62, 15.06], [1.6, 8.42, 15.44], [4.36, 8.18, 15.44], [0.07, 9.69, 15.44], [2.83, 6.91, 15.44], [0.15, 10.03, 17.29], [2.91, 6.57, 17.29], [2.55, 9.85, 18.29], [5.3, 6.75, 18.29], [1.3, 8.35, 19.5], [4.06, 8.25, 19.5], [4.06, 11.01, 19.56], [1.3, 5.59, 19.56], [5.3, 9.52, 20.78], [2.55, 7.08, 20.78], [2.91, 9.33, 21.77], [0.15, 7.27, 21.77], [2.83, 9.67, 23.62], [0.07, 6.93, 23.62], [4.36, 10.95, 23.62], [1.6, 5.65, 23.62], [1.41, 8.38, 24.01], [4.17, 8.22, 24.01], [2.79, 6.91, 25.72], [0.03, 9.69, 25.72], [0.13, 6.69, 25.72], [2.89, 9.91, 25.72], [4.21, 8.25, 27.41], [1.45, 8.34, 27.4], [0.08, 6.93, 27.81], [2.82, 9.66, 27.86], [1.51, 5.54, 27.79], [4.3, 11.03, 27.8], [0.19, 7.31, 29.62], [3.03, 9.35, 29.66], [2.04, 6.4, 32.32], [5.02, 9.05, 30.72], [4.02, 7.45, 31.69], [0.95, 8.2, 32.37], [2.43, 4.09, 50.55], [2.22, 5.91, 49.85], [1.33, 7.45, 50.38], [0.25, 2.34, 49.78], [1.76, 9.67, 49.4], [3.91, 6.51, 49.37], [2.96, 1.3, 49.22], [1.91, 3.01, 48.92], [1.33, 4.95, 48.39], [5.37, 10.86, 48.43], [4.69, 1.72, 48.24], [3.61, 3.38, 47.85], [3.15, 9.35, 47.48], [4.7, 5.7, 47.32], [0.87, 2.39, 47.3], [0.45, 8.46, 47.04], [4.85, 10.11, 46.65], [4.11, 0.89, 46.49], [2.76, 6.89, 46.09], [2.09, 8.79, 45.88], [1.03, 10.49, 45.6], [0.41, 5.31, 45.25], [2.1, 1.9, 45.14], [3.8, 9.54, 45.04], [3.15, 4.33, 44.7], [2.11, 6.04, 44.4], [1.44, 7.95, 44.19], [5.51, 2.77, 43.88], [4.86, 4.68, 43.66], [3.81, 6.4, 43.36], [3.17, 1.19, 43.02], [4.86, 8.84, 42.92], [1.04, 5.42, 42.82], [0.39, 0.2, 42.48], [4.87, 1.92, 42.18], [4.2, 3.83, 41.97], [2.75, 9.71, 41.66], [2.1, 0.56, 41.44], [1.05, 2.27, 41.13], [0.41, 8.13, 40.8], [2.1, 4.71, 40.7], [3.8, 1.29, 40.59], [3.15, 7.14, 40.25], [2.11, 8.86, 39.95], [1.44, 10.77, 39.75], [5.51, 5.58, 39.43], [4.86, 7.5, 39.22], [3.81, 9.21, 38.91], [3.17, 4.0, 38.58], [4.86, 0.59, 38.47], [1.03, 8.24, 38.37], [0.4, 3.05, 38.01], [4.88, 4.76, 37.73], [4.21, 6.66, 37.52], [2.79, 1.55, 37.18], [2.12, 3.44, 36.99], [1.06, 5.13, 36.68], [0.48, 0.05, 36.33], [2.15, 7.67, 36.25], [3.81, 4.19, 36.14], [3.24, 10.14, 35.78], [2.18, 0.74, 35.45], [1.57, 2.66, 35.25], [5.51, 8.59, 35.13], [4.94, 10.54, 34.73], [3.88, 1.16, 34.43], [3.13, 6.93, 34.1], [5.1, 3.52, 34.14], [1.08, 0.23, 33.87], [0.28, 5.98, 33.63], [4.86, 7.69, 33.51], [4.32, 9.62, 33.1]], "largest_force_eV_per_A": 0.031}, "notes_on_the_results": {"warnings": ["SrBi₂Ta₂O₉'s bare levels, and so the dipole, are those of its partly filled plane, and may be far from a real surface's. So may the line-up, where the crystals hardly bond.", "In the slab of SrSb₂O₆, the elements' potentials have shifted from the bulk's by amounts that differ by 0.27 eV, and their mean places its edges.", "The joined cell has rearranged, moving an atom of Bi in SrBi₂Ta₂O₉ by 1.9 Å, and another search could end elsewhere.", "Alone, the slab of SrBi₂Ta₂O₉ has rearranged, moving an atom of Bi by 2.8 Å. Its bare levels are that slab's, and the work is measured against it."]}, "run_times": ["structure search with the learned potential PET-MAD and D3 (184 atoms): 796 s on 16 vCPUs (AMD EPYC).", "r²SCAN+rVV10 potentials and edges of a bulk crystal in our DFT code, 2 runs (9 to 28 atoms): 5 to 16 s each on 16 vCPUs (AMD EPYC).", "HSE06 band edges of a bulk crystal in our DFT code (28 atoms): 33 s on 60 vCPUs (AMD EPYC).", "HSE06 band edges of a bulk crystal in our DFT code (9 atoms): 9 s on 16 vCPUs (AMD EPYC).", "r²SCAN+rVV10 relaxation of a slab in our DFT code, 3 runs (72 to 184 atoms): 52 to 589 s each on 16 vCPUs (AMD EPYC).", "r²SCAN+rVV10 single point of a slab in our DFT code, 3 runs (72 to 184 atoms): 52 to 167 s each on 16 vCPUs (AMD EPYC)."]}